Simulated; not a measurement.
{"subject": "Diffusion of the N interstitial along the (11-22) twin boundary of TaN (WC type)", "series": ["Interstitials diffusing along the (11-22) twin boundary of TaN (WC type), in which the moving element changes", "Diffusion of the N interstitial along grain boundaries of TaN (WC type), in which the boundary changes"], "method": "Plane-wave PAW r²SCAN, at a cutoff of 510 eV, with no spin–orbit coupling, zero-point energy, tunnelling or entropy. The periodic cell has 208 sites and one defect, 9.7 Å from its images. Its size is fixed, as are the atoms at its second boundary, 14.3 Å away. The perfect crystal's cell has 128 sites, and meshes that are about as dense. The perfect crystal's lowest form was also relaxed in r²SCAN in a cell of 432 sites. That changes its lowest energy by -0.12 eV in r²SCAN, and the segregation energies count from there. PBEsol and RPBE take r²SCAN's change. The perfect crystal's barriers are still the smaller cell's. A learned potential proposed the defect's forms and the hops between them, some of several atoms at once, within about 4.5 Å of the boundary. An optimiser of ours then relaxed on r²SCAN's forces the forms that might be lowest, and the forms and saddles of the lowest routes, aiming at 0.03 eV/Å, on 4 k-points and with a Gaussian smearing of 0.25 eV. Those runs had no spin. Hops in which atoms pass from site to site in a ring round the cell were left out. Each relaxed hop was traced from end to end, in steps that move no atom by more than about 1 Å, so a short one may have no points but its ends and its top. No frequencies were calculated. Each energy is a single point on 24 k-points, with a search for lower electronic states, extrapolated from a smearing of 0.15 eV. There the program solves a few k-points and interpolates to the rest, and the search's trials take a coarser mesh. The other methods are such single points on r²SCAN's deciding structures, on 24 k-points, scaled to their own volume of TaN: PBEsol (480 eV, lengths × 0.9954) and RPBE (480 eV, lengths × 1.0098). Lengths, charges and moments are r²SCAN's. A route is a chain of hops that carries the defect on without end, at least partly along the named direction, and its migration barrier is its highest point over that defect's lowest form. Of the host's atoms only N was sent from site to site, so forms and routes with antisites weren't sought, though any that turned up count. They could raise or lower the barrier. The clean boundary has the crystal's composition, and a strongly bound defect may mean that a real one doesn't. Each migration barrier counts from the lowest state in its own cell, so where the boundary binds the mover it can have a higher one than the crystal and still carry more.", "known_errors": "In random cases without a gap, a second search, twice as hard and on another potential, changed the easiest direction's value by 0.03 eV on average (2% of the mean value), and by over 0.1 eV in 4 of 32, and the other direction's by 0.02 eV on average (1% of the mean value), and by over 0.1 eV in 3 of 32. In tests, mostly of metals' grain boundaries, a new search in a cell of about twice the area changed the easiest direction's value by 0.15 eV on average (8% of the mean value), and by over 0.1 eV in 7 of 12, and the other direction's by 0.13 eV on average (6% of the mean value), and by over 0.1 eV in 3 of 11. One ordered boundary or interface at 0 K isn't a real one, which is more disordered and has many routes. ", "lab_check": "Too few measurements could be compared to pass or fail our migration barriers in conducting compounds. The mean error of r²SCAN was 1.56 eV for 3 loosely measured activation energies of guests in films of TiN (205% of their size, with all of ours too high). Such measurements disagree widely, and a film may have open gaps between its grains.", "clean_boundary": {"method": "r²SCAN", "crystal": "WC type", "disorientation_deg": 103.69, "energy_J_m2": 2.874, "excess_volume_A": 0.91, "work_of_separation_J_m2": 3.83, "roomiest_hole_radius_A": 2.39, "roomiest_hole_radius_in_the_bulk_A": 1.84, "repeat_in_coincidence_cells": 1, "found_by": "A search of 1,150 trials on interatomic potentials, ranked by the learned PET-MAD, varied the grains' slide, the boundary's number of atoms and its repeat, at the crystal's composition. r²SCAN relaxed the lowest candidates, and this is the lowest of those that ended soundly, or the simplest that ties with it."}, "in_the_perfect_crystal": [{"defect": "the N interstitial", "searched": {"PET-MAD": {"starts": 44, "forms": 4, "paths": 220}, "r²SCAN": {"forms": 3, "paths": 1}}, "forms": [{"form": "A", "N_atom_farthest_off_a_site": {"neighbours_A": {"Ta": [1.83, 1.83, 1.83]}, "next_atom_beyond_those_A": 2.38, "Voronoi_volume_A3": 8.2, "from_the_nearest_N_site_A": 2.23, "Bader_charge_e": -1.38}, "host_atoms_well_off_their_sites": 1, "over_the_lowest_form_eV": {"r²SCAN": 0.0}}, {"form": "B", "N_atom_farthest_off_a_site": {"neighbours_A": {"N": [1.3]}, "next_atom_beyond_those_A": 1.98, "Voronoi_volume_A3": 8.3, "from_the_nearest_N_site_A": 0.65, "Bader_charge_e": -1.04}, "over_the_lowest_form_eV": {"r²SCAN": 0.39}}, {"form": "C", "N_atom_farthest_off_a_site": {"neighbours_A": {"N": [1.34]}, "next_atom_beyond_those_A": 2.03, "Voronoi_volume_A3": 8.3, "from_the_nearest_N_site_A": 0.7, "Bader_charge_e": -1.09}, "over_the_lowest_form_eV": {"r²SCAN": 1.2}}], "main_hops": [{"hop": 1, "between_forms": ["A", "C"], "atoms_that_move_A": [["N", 1.78]], "N_at_the_top": {"neighbours_A": {"N": [1.72], "Ta": [1.9, 1.98]}, "next_atom_beyond_those_A": 2.19, "Voronoi_volume_A3": 8.3, "Bader_charge_e": -1.24}, "top_over_its_two_ends_eV": {"r²SCAN": [2.7, 1.5]}, "top_over_the_lowest_form_eV": {"r²SCAN": 2.7}}], "lowest_route_in_any_direction": {"hops_in_a_repeat": 2, "repeat_A": 2.88, "highest_hop": 1, "migration_barrier_eV": {"r²SCAN": 2.7, "PBEsol": 2.22, "RPBE": 2.42}}}], "at_the_boundary": [{"defect": "the N interstitial", "searched": {"PET-MAD": {"starts": 108, "forms": 36, "paths": 497}, "r²SCAN": {"forms": 6, "paths": 2, "further_tops_looked_at": 9}}, "forms": [{"form": "A", "N_atom_farthest_off_a_site": {"height_A": 0.1, "neighbours_A": {"Ta": [2.02, 2.08]}, "next_atom_beyond_those_A": 2.32, "Voronoi_volume_A3": 14.1, "from_the_nearest_N_site_A": 2.37, "Bader_charge_e": -1.49, "moment_muB": 0.01}, "host_atoms_well_off_their_sites": 1, "over_the_lowest_form_eV": {"r²SCAN": 0.0}}, {"form": "B", "N_atom_farthest_off_a_site": {"height_A": 0.16, "neighbours_A": {"Ta": [1.99, 2.03, 2.2]}, "next_atom_beyond_those_A": 2.46, "Voronoi_volume_A3": 14.0, "from_the_nearest_N_site_A": 2.32, "Bader_charge_e": -1.52}, "host_atoms_well_off_their_sites": 2, "over_the_lowest_form_eV": {"r²SCAN": 0.76}}, {"form": "C", "N_atom_farthest_off_a_site": {"height_A": 0.12, "neighbours_A": {"Ta": [1.95, 1.95]}, "next_atom_beyond_those_A": 2.3, "Voronoi_volume_A3": 13.5, "from_the_nearest_N_site_A": 2.39, "Bader_charge_e": -1.47, "moment_muB": 0.0}, "host_atoms_well_off_their_sites": 2, "over_the_lowest_form_eV": {"r²SCAN": 1.34}}, {"form": "D", "N_atom_farthest_off_a_site": {"height_A": 0.22, "neighbours_A": {"Ta": [1.92, 2.0, 2.07]}, "next_atom_beyond_those_A": 2.52, "Voronoi_volume_A3": 13.6, "from_the_nearest_N_site_A": 2.42, "Bader_charge_e": -1.47}, "host_atoms_well_off_their_sites": 2, "over_the_lowest_form_eV": {"r²SCAN": 1.43}}, {"form": "E", "N_atom_farthest_off_a_site": {"height_A": 0.42, "neighbours_A": {"Ta": [1.92, 1.95]}, "next_atom_beyond_those_A": 2.31, "Voronoi_volume_A3": 13.9, "from_the_nearest_N_site_A": 2.39, "Bader_charge_e": -1.44, "moment_muB": 0.0}, "host_atoms_well_off_their_sites": 3, "over_the_lowest_form_eV": {"r²SCAN": 1.78}}, {"form": "F", "N_atom_farthest_off_a_site": {"height_A": 0.21, "neighbours_A": {"Ta": [1.99, 2.09, 2.12, 2.13]}, "next_atom_beyond_those_A": 2.44, "Voronoi_volume_A3": 12.2, "from_the_nearest_N_site_A": 2.4, "Bader_charge_e": -1.59}, "host_atoms_well_off_their_sites": 3, "over_the_lowest_form_eV": {"r²SCAN": 1.98}}], "main_hops": [{"hop": 1, "between_forms": ["A", "A"], "atoms_that_move_A": [["N", 2.08]], "N_at_the_top": {"height_A": 0.07, "neighbours_A": {"Ta": [2.03, 2.09]}, "next_atom_beyond_those_A": 2.44, "Voronoi_volume_A3": 14.0, "Bader_charge_e": -1.5, "moment_muB": 0.0}, "top_over_its_two_ends_eV": {"r²SCAN": [0.38, 0.38]}, "top_over_the_lowest_form_eV": {"r²SCAN": 0.38}}, {"hop": 2, "between_forms": ["A", "A"], "atoms_that_move_A": [["N", 2.93], ["N", 2.92]], "N_at_the_top": {"height_A": 0.63, "neighbours_A": {"Ta": [2.04, 2.17, 2.18]}, "next_atom_beyond_those_A": 2.43, "Voronoi_volume_A3": 13.1, "Bader_charge_e": -1.61}, "top_over_its_two_ends_eV": {"r²SCAN": [1.81, 1.81]}, "top_over_the_lowest_form_eV": {"r²SCAN": 1.81}}], "lowest_route_along_[1-100]": {"hops_in_a_repeat": 2, "repeat_A": {"[1-100]": 5.09, "[11-2-3]": 0.0}, "highest_hop": 2, "migration_barrier_eV": {"r²SCAN": 1.81, "PBEsol": 1.76, "RPBE": 1.59}}, "lowest_route_along_[11-2-3]": {"hops_in_a_repeat": 2, "repeat_A": {"[1-100]": 0.0, "[11-2-3]": 4.12}, "highest_hop": 1, "migration_barrier_eV": {"r²SCAN": 0.38, "PBEsol": 0.34, "RPBE": 0.35}}}], "result": {"in the perfect crystal": {"migration_barrier_eV": {"r²SCAN": 2.7, "PBEsol": 2.22, "RPBE": 2.42}}, "along [1-100]": {"migration_barrier_eV": {"r²SCAN": 1.81, "PBEsol": 1.76, "RPBE": 1.59}}, "along [11-2-3]": {"migration_barrier_eV": {"r²SCAN": 0.38, "PBEsol": 0.34, "RPBE": 0.35}}, "segregation_energy_eV_negative_if_bound": {"r²SCAN": -5.17, "PBEsol": -5.18, "RPBE": -4.67}, "easiest_top_over_the_lowest_state_in_the_perfect_crystal_eV": {"r²SCAN": -4.8, "PBEsol": -4.84, "RPBE": -4.33}, "easiest_direction_less_the_perfect_crystal_eV": {"r²SCAN": -2.32, "PBEsol": -1.88, "RPBE": -2.07}, "agreement": "The methods agree on the sign. In r²SCAN, PBEsol and RPBE the migration barrier is lower along the boundary. They span 0.44 eV, or 19% of the largest.", "with_the_segregation_energy_counted": {"about": "That difference plus the segregation energy is the change in the activation energy of the flux that this defect carries, while it's dilute and in equilibrium with the perfect crystal. A strongly bound one soon fills its sites, and then gains less. Another defect may carry more.", "easiest_direction_less_the_perfect_crystal_eV": {"r²SCAN": -7.49, "PBEsol": -7.06, "RPBE": -6.74}, "agreement": "The methods agree on the sign. In r²SCAN, PBEsol and RPBE that flux has a lower activation energy along the boundary. They span 0.75 eV, or 10% of the largest."}, "log10_rates": {"about": "The common logarithm of (kT/h) exp(−E/kT), per second, with that migration barrier as E. The prefactor is assumed, and entropies and correlation are left out, so it may be off by a few powers of ten. It's for a defect that is already there.", "at_100_C": {"easiest direction": {"r²SCAN": 7.8, "PBEsol": 8.3, "RPBE": 8.2, "spread": 0.5}, "perfect crystal": {"r²SCAN": -23.6, "PBEsol": -17.1, "RPBE": -19.8, "spread": 6.5}}, "at_400_C": {"easiest direction": {"r²SCAN": 10.3, "PBEsol": 10.6, "RPBE": 10.5, "spread": 0.3}, "perfect crystal": {"r²SCAN": -7.1, "PBEsol": -3.5, "RPBE": -5.0, "spread": 3.6}}}}, "structures": {"of": "the N interstitial, at the boundary, relaxed in r²SCAN", "cell_A": [[5.0862, 8.2328, 0.0], [-5.0862, 8.2328, 0.0], [0.0, 0.0, 28.5734]], "boundary_at_z_A": 14.29, "symbols": "Ta Ta Ta Ta Ta Ta Ta Ta Ta Ta Ta Ta Ta Ta Ta Ta N N N N N N N N Ta Ta Ta Ta Ta Ta Ta Ta Ta Ta Ta Ta Ta Ta Ta Ta Ta Ta Ta Ta Ta Ta Ta Ta Ta Ta Ta Ta Ta Ta Ta Ta Ta Ta Ta Ta Ta Ta Ta Ta Ta Ta Ta Ta Ta Ta Ta Ta Ta Ta Ta Ta Ta Ta Ta Ta Ta Ta Ta Ta Ta Ta Ta Ta Ta Ta Ta Ta Ta Ta Ta Ta Ta Ta Ta Ta Ta Ta Ta Ta Ta Ta Ta Ta Ta Ta Ta Ta N N N N N N N N N N N N N N N N N N N N N N N N N N N N N N N N N N N N N N N N N N N N N N N N N N N N N N N N N N N N N N N N N N N N N N N N N N N N N N N N N N N N N N N N N N N N N N N N N", "lowest_form_A": [[1.9, 0.88, 0.98], [4.6, 1.99, 1.97], [0.49, 4.05, 26.61], [3.19, 2.94, 27.6], [1.9, 5.0, 0.98], [4.6, 6.11, 1.97], [0.49, 8.16, 26.61], [3.19, 7.05, 27.6], [1.9, 9.11, 0.98], [4.6, 10.22, 1.97], [0.49, 12.28, 26.61], [3.19, 11.17, 27.6], [1.9, 13.23, 0.98], [4.6, 14.34, 1.97], [0.49, 16.4, 26.61], [3.19, 15.29, 27.6], [2.83, 2.82, 1.04], [2.25, 0.76, 27.53], [2.83, 6.94, 1.04], [2.25, 4.88, 27.53], [2.83, 11.05, 1.04], [2.25, 8.99, 27.53], [2.83, 15.17, 1.04], [2.25, 13.11, 27.53], [2.02, 3.0, 3.03], [4.58, 4.08, 4.05], [2.03, 1.01, 5.09], [4.57, 2.06, 6.11], [2.02, 3.11, 7.14], [4.56, 0.05, 8.17], [2.02, 1.1, 9.2], [4.57, 2.16, 10.22], [2.01, 3.22, 11.27], [4.56, 0.15, 12.36], [1.84, 1.2, 13.32], [3.16, 3.25, 15.26], [0.53, 2.09, 16.26], [3.08, 1.09, 17.32], [0.52, 0.02, 18.35], [3.07, 3.1, 19.38], [0.52, 2.05, 20.41], [3.06, 1.01, 21.44], [0.52, 4.08, 22.47], [3.05, 3.03, 23.49], [0.51, 2.0, 24.52], [3.06, 0.92, 25.55], [2.02, 7.11, 3.03], [4.58, 8.19, 4.05], [2.03, 5.12, 5.09], [4.57, 6.18, 6.11], [2.02, 7.23, 7.14], [4.56, 4.17, 8.17], [2.02, 5.22, 9.21], [4.56, 6.26, 10.23], [1.99, 7.36, 11.28], [4.58, 4.24, 12.31], [1.89, 5.32, 13.31], [3.21, 7.35, 15.26], [0.52, 6.19, 16.29], [3.08, 5.21, 17.32], [0.52, 4.13, 18.35], [3.07, 7.21, 19.39], [0.52, 6.16, 20.41], [3.06, 5.12, 21.43], [0.52, 8.2, 22.47], [3.05, 7.15, 23.49], [0.51, 6.11, 24.52], [3.06, 5.04, 25.55], [2.02, 11.23, 3.03], [4.58, 12.31, 4.05], [2.03, 9.24, 5.09], [4.57, 10.29, 6.11], [2.02, 11.34, 7.14], [4.56, 8.28, 8.17], [2.02, 9.33, 9.2], [4.57, 10.37, 10.23], [2.02, 11.46, 11.24], [4.56, 8.32, 12.32], [1.78, 9.55, 13.38], [3.22, 11.45, 15.27], [0.5, 10.2, 16.15], [3.08, 9.32, 17.33], [0.53, 8.25, 18.38], [3.06, 11.33, 19.37], [0.52, 10.29, 20.4], [3.06, 9.24, 21.44], [0.52, 12.31, 22.46], [3.05, 11.27, 23.49], [0.51, 10.23, 24.52], [3.06, 9.16, 25.55], [2.02, 15.35, 3.03], [4.58, 16.43, 4.05], [2.03, 13.36, 5.09], [4.57, 14.41, 6.11], [2.02, 15.46, 7.14], [4.57, 12.4, 8.18], [2.02, 13.45, 9.19], [4.56, 14.5, 10.24], [2.01, 15.57, 11.25], [4.58, 12.46, 12.32], [1.9, 13.56, 13.31], [3.28, 15.6, 15.24], [0.51, 14.44, 16.25], [3.07, 13.46, 17.31], [0.52, 12.35, 18.31], [3.06, 15.44, 19.38], [0.52, 14.39, 20.4], [3.06, 13.36, 21.43], [0.52, 16.43, 22.46], [3.05, 15.38, 23.49], [0.51, 14.35, 24.52], [3.06, 13.27, 25.55], [0.36, 3.99, 2.12], [2.88, 0.93, 3.0], [0.32, 2.01, 4.05], [2.87, 3.06, 5.09], [0.33, 4.12, 6.11], [2.87, 1.05, 7.14], [0.33, 2.11, 8.17], [2.86, 3.16, 9.2], [0.31, 0.09, 10.24], [2.86, 1.16, 11.3], [0.34, 2.21, 12.17], [2.28, 1.26, 15.33], [4.74, 0.02, 16.52], [2.22, 3.16, 17.29], [4.77, 2.08, 18.33], [2.22, 1.04, 19.38], [4.76, -0.01, 20.41], [2.22, 3.06, 21.43], [4.76, 2.02, 22.46], [2.21, 0.97, 23.49], [4.76, 4.05, 24.52], [2.21, 2.98, 25.57], [4.73, 1.92, 26.45], [0.36, 8.11, 2.12], [2.88, 5.05, 3.0], [0.32, 6.13, 4.05], [2.87, 7.18, 5.09], [0.33, 8.23, 6.11], [2.87, 5.17, 7.14], [0.33, 6.22, 8.18], [2.86, 7.28, 9.21], [0.31, 4.21, 10.24], [2.86, 5.3, 11.29], [0.33, 6.37, 12.19], [2.79, 7.53, 13.27], [2.26, 5.38, 15.33], [4.74, 4.2, 16.38], [2.23, 7.27, 17.31], [4.78, 6.19, 18.34], [2.22, 5.16, 19.38], [4.76, 4.11, 20.4], [2.22, 7.18, 21.44], [4.76, 6.14, 22.46], [2.21, 5.09, 23.49], [4.76, 8.16, 24.53], [2.21, 7.09, 25.57], [4.73, 6.04, 26.45], [0.36, 12.22, 2.12], [2.88, 9.16, 3.0], [0.32, 10.24, 4.05], [2.88, 11.29, 5.09], [0.33, 12.35, 6.11], [2.87, 9.29, 7.14], [0.33, 10.34, 8.17], [2.87, 11.4, 9.19], [0.31, 8.34, 10.24], [2.86, 9.41, 11.28], [0.36, 10.53, 12.11], [2.82, 11.6, 13.24], [2.39, 9.46, 15.36], [4.76, 8.32, 16.42], [2.22, 11.39, 17.26], [4.77, 10.32, 18.35], [2.22, 9.28, 19.38], [4.76, 8.22, 20.41], [2.21, 11.3, 21.43], [4.76, 10.25, 22.46], [2.21, 9.2, 23.49], [4.76, 12.28, 24.53], [2.21, 11.21, 25.57], [4.73, 10.16, 26.45], [0.36, 16.34, 2.12], [2.88, 13.28, 3.0], [0.32, 14.36, 4.05], [2.87, 15.41, 5.09], [0.33, 16.47, 6.11], [2.87, 13.4, 7.14], [0.32, 14.46, 8.17], [2.87, 15.51, 9.2], [0.31, 12.45, 10.22], [2.87, 13.52, 11.28], [0.34, 14.58, 12.16], [2.75, 15.72, 13.25], [2.27, 13.66, 15.32], [4.75, 12.45, 16.42], [2.23, 15.51, 17.29], [4.77, 14.42, 18.37], [2.22, 13.39, 19.37], [4.76, 12.34, 20.41], [2.21, 15.41, 21.44], [4.75, 14.37, 22.47], [2.21, 13.32, 23.49], [4.76, 16.4, 24.53], [2.21, 15.32, 25.57], [4.73, 14.27, 26.45], [2.83, 3.37, 13.25], [5.0, 0.88, 14.18]], "top_of_the_easiest_route_A": [[1.9, 0.88, 0.98], [4.6, 1.99, 1.97], [0.49, 4.05, 26.61], [3.19, 2.94, 27.6], [1.9, 5.0, 0.98], [4.6, 6.11, 1.97], [0.49, 8.16, 26.61], [3.19, 7.05, 27.6], [1.9, 9.11, 0.98], [4.6, 10.22, 1.97], [0.49, 12.28, 26.61], [3.19, 11.17, 27.6], [1.9, 13.23, 0.98], [4.6, 14.34, 1.97], [0.49, 16.4, 26.61], [3.19, 15.29, 27.6], [2.83, 2.82, 1.04], [2.25, 0.76, 27.53], [2.83, 6.94, 1.04], [2.25, 4.88, 27.53], [2.83, 11.05, 1.04], [2.25, 8.99, 27.53], [2.83, 15.17, 1.04], [2.25, 13.11, 27.53], [2.02, 3.0, 3.03], [4.57, 4.08, 4.05], [2.02, 1.01, 5.09], [4.56, 2.07, 6.11], [2.01, 3.12, 7.14], [4.55, 0.06, 8.17], [2.01, 1.12, 9.2], [4.54, 2.17, 10.2], [1.98, 3.24, 11.26], [4.54, 0.2, 12.35], [1.83, 1.24, 13.33], [3.28, 3.16, 15.2], [0.56, 2.06, 16.27], [3.1, 1.06, 17.33], [0.54, -0.01, 18.35], [3.08, 3.08, 19.38], [0.54, 2.04, 20.41], [3.08, 0.99, 21.44], [0.53, 4.07, 22.47], [3.06, 3.02, 23.49], [0.51, 1.99, 24.53], [3.06, 0.92, 25.55], [2.02, 7.12, 3.03], [4.57, 8.2, 4.05], [2.02, 5.13, 5.09], [4.56, 6.19, 6.11], [2.01, 7.24, 7.15], [4.55, 4.18, 8.16], [2.0, 5.24, 9.2], [4.55, 6.29, 10.23], [1.98, 7.38, 11.29], [4.55, 4.27, 12.28], [1.88, 5.34, 13.32], [3.21, 7.34, 15.26], [0.53, 6.18, 16.27], [3.1, 5.18, 17.29], [0.55, 4.12, 18.35], [3.08, 7.19, 19.38], [0.54, 6.15, 20.41], [3.08, 5.11, 21.43], [0.53, 8.19, 22.47], [3.06, 7.14, 23.49], [0.51, 6.11, 24.53], [3.06, 5.04, 25.55], [2.02, 11.23, 3.03], [4.57, 12.32, 4.05], [2.02, 9.25, 5.09], [4.56, 10.3, 6.11], [2.01, 11.36, 7.14], [4.55, 8.3, 8.17], [2.01, 9.35, 9.2], [4.55, 10.39, 10.24], [1.99, 11.47, 11.24], [4.56, 8.35, 12.32], [1.72, 9.57, 13.42], [3.28, 11.44, 15.28], [0.54, 10.21, 16.23], [3.11, 9.31, 17.34], [0.55, 8.22, 18.37], [3.08, 11.32, 19.38], [0.54, 10.27, 20.41], [3.08, 9.23, 21.44], [0.53, 12.3, 22.46], [3.06, 11.26, 23.49], [0.51, 10.22, 24.53], [3.06, 9.15, 25.55], [2.02, 15.35, 3.03], [4.57, 16.43, 4.05], [2.02, 13.36, 5.09], [4.56, 14.42, 6.11], [2.01, 15.47, 7.14], [4.55, 12.41, 8.18], [2.01, 13.47, 9.2], [4.55, 14.52, 10.25], [2.0, 15.6, 11.27], [4.55, 12.48, 12.33], [1.89, 13.56, 13.31], [3.19, 15.55, 15.27], [0.53, 14.41, 16.26], [3.1, 13.43, 17.32], [0.54, 12.34, 18.33], [3.08, 15.43, 19.39], [0.53, 14.38, 20.4], [3.08, 13.34, 21.44], [0.53, 16.42, 22.46], [3.06, 15.37, 23.49], [0.51, 14.34, 24.52], [3.06, 13.27, 25.55], [0.36, 3.99, 2.12], [2.88, 0.93, 3.0], [0.31, 2.02, 4.05], [2.87, 3.07, 5.09], [0.32, 4.13, 6.11], [2.86, 1.07, 7.14], [0.31, 2.12, 8.17], [2.84, 3.18, 9.19], [0.29, 0.11, 10.24], [2.84, 1.19, 11.29], [0.32, 2.24, 12.17], [2.29, 1.22, 15.34], [4.75, 0.01, 16.47], [2.25, 3.13, 17.28], [4.79, 2.06, 18.35], [2.24, 1.02, 19.39], [4.77, -0.02, 20.41], [2.23, 3.05, 21.44], [4.76, 2.01, 22.47], [2.22, 0.96, 23.49], [4.77, 4.04, 24.53], [2.21, 2.97, 25.57], [4.73, 1.92, 26.46], [0.36, 8.11, 2.12], [2.88, 5.05, 3.0], [0.32, 6.13, 4.05], [2.87, 7.18, 5.09], [0.32, 8.24, 6.11], [2.86, 5.18, 7.14], [0.31, 6.24, 8.18], [2.84, 7.3, 9.21], [0.29, 4.23, 10.24], [2.84, 5.32, 11.28], [0.32, 6.4, 12.19], [2.78, 7.56, 13.27], [2.29, 5.36, 15.32], [4.78, 4.14, 16.38], [2.24, 7.25, 17.3], [4.79, 6.17, 18.34], [2.24, 5.14, 19.38], [4.77, 4.09, 20.4], [2.23, 7.17, 21.44], [4.76, 6.12, 22.46], [2.22, 5.08, 23.49], [4.77, 8.16, 24.53], [2.21, 7.09, 25.57], [4.73, 6.04, 26.46], [0.36, 12.22, 2.12], [2.88, 9.17, 3.0], [0.32, 10.25, 4.05], [2.87, 11.3, 5.09], [0.32, 12.36, 6.11], [2.86, 9.3, 7.14], [0.31, 10.36, 8.16], [2.85, 11.42, 9.2], [0.28, 8.35, 10.25], [2.84, 9.43, 11.29], [0.32, 10.54, 12.07], [2.78, 11.6, 13.26], [2.42, 9.47, 15.36], [4.78, 8.3, 16.42], [2.26, 11.38, 17.28], [4.8, 10.3, 18.35], [2.24, 9.26, 19.39], [4.77, 8.21, 20.41], [2.23, 11.28, 21.44], [4.77, 10.24, 22.47], [2.22, 9.2, 23.49], [4.77, 12.28, 24.53], [2.21, 11.2, 25.57], [4.73, 10.16, 26.46], [0.36, 16.34, 2.12], [2.88, 13.28, 3.0], [0.32, 14.37, 4.05], [2.87, 15.42, 5.09], [0.32, 16.48, 6.11], [2.86, 13.42, 7.14], [0.31, 14.47, 8.17], [2.85, 15.53, 9.2], [0.29, 12.47, 10.21], [2.85, 13.54, 11.29], [0.33, 14.61, 12.16], [2.78, 15.77, 13.28], [2.28, 13.61, 15.34], [4.78, 12.43, 16.42], [2.23, 15.48, 17.31], [4.79, 14.41, 18.36], [2.23, 13.37, 19.38], [4.78, 12.33, 20.41], [2.22, 15.4, 21.44], [4.76, 14.36, 22.47], [2.22, 13.31, 23.49], [4.77, 16.39, 24.53], [2.21, 15.32, 25.57], [4.73, 14.27, 26.46], [2.81, 3.4, 13.22], [4.95, 1.6, 14.36]]}, "run_times": ["search for forms and paths on the learned potential PET-MAD (209 atoms): 14,336 s on 16 vCPUs (AMD EPYC).", "r²SCAN relaxations of forms, paths and saddles in the DFT code, 9 runs (209 atoms): 1,259 to 8,028 s each on 16 vCPUs (AMD EPYC, Intel Xeon).", "search for forms and paths on the learned potential PET-MAD, 5 runs (129 to 209 atoms): 4 to 3,554 s each on 8 vCPUs (AMD EPYC, Intel Xeon).", "r²SCAN single point, with a search for lower electronic states, in the DFT code, 15 runs (129 to 433 atoms): 38 to 510 s each on one H100.", "PBEsol stresses of the perfect crystal, for its lattice, in the DFT code (2 atoms): 7 s on 16 vCPUs (AMD EPYC).", "PBEsol single point, with a search for lower electronic states, in the DFT code, 5 runs (129 to 209 atoms): 26 to 52 s each on one H100.", "RPBE stresses of the perfect crystal, for its lattice, in the DFT code (2 atoms): 10 s on 16 vCPUs (AMD EPYC).", "RPBE single point, with a search for lower electronic states, in the DFT code, 5 runs (129 to 209 atoms): 29 to 50 s each on one H100.", "r²SCAN single point, with a search for lower electronic states, in the DFT code, 2 runs (128 to 208 atoms): 491 to 5,314 s each on 16 vCPUs (AMD EPYC).", "PBEsol single point, with a search for lower electronic states, in the DFT code, 2 runs (128 to 208 atoms): 308 to 922 s each on 16 vCPUs (AMD EPYC).", "RPBE single point, with a search for lower electronic states, in the DFT code, 2 runs (128 to 208 atoms): 261 to 1,080 s each on 16 vCPUs (AMD EPYC).", "r²SCAN relaxations of forms, paths and saddles in the DFT code, 4 runs (129 atoms): 2,512 to 3,908 s each on 8 vCPUs (Intel Xeon).", "r²SCAN relaxation (129 atoms): 339 s on 8 vCPUs (AMD EPYC).", "r²SCAN relaxation (433 atoms): 31 s on one H100."]}